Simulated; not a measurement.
{"series": "Adsorption of aldehydes and ketones on Si(100)-(2×1), with one H on each dimer atom", "what_changes": "the groups on the carbonyl", "about": "These values are gathered from the members' own records, and the series may have further members that aren't given here. A pair of members is compared in the methods that have both. The methods disagree on it if two put it in opposite orders, each by more than any stated margin, and it's otherwise too close to tell if one is within that margin. Signs are counted likewise. A percentage is null where the mean size is within the margin. Agreement between methods doesn't show that they're right.", "quantities": [{"quantity": "adsorption energy, in eV", "methods_and_checks": ["Plane-wave PAW DFT, with one adsorbate in a periodic slab's cell. A learned potential proposed the poses, r²SCAN+rVV10 relaxed the best, and the other functionals took its lowest structure, which they relaxed again on metals and left as it was elsewhere, so another form may be lower in them. Each value is for the lowest structure found in which the adsorbate stays whole, counted from the clean slab and the free adsorbate, and is negative for binding. A member that reacted in every start, or in effect in its lowest structure, is missing. Reactions weren't searched for and no barrier was calculated, so a member with no remark on a lower product may be only metastable too. Members can also differ in their cell, as each one's coverage shows, and unlike surfaces in their slab's thickness and in how fully they're ended."], "members": [{"member": "HCHO", "note": "0.8 per nm²; no bond to the surface; the search also met a lower product of a reaction, at -2.09 eV in r²SCAN+rVV10; its class is unchecked against measurements", "r²SCAN+rVV10": -0.25, "rev-vdW-DF2": -0.23, "RPBE-D3": -0.18, "HSE06-D3": -0.25, "ωB97M-V": -0.3}, {"member": "MeCHO", "note": "0.8 per nm²; no bond to the surface; the search also met a lower product of a reaction, at -1.84 eV in r²SCAN+rVV10; its class is unchecked against measurements", "r²SCAN+rVV10": -0.31, "rev-vdW-DF2": -0.28, "RPBE-D3": -0.22, "HSE06-D3": -0.31, "ωB97M-V": -0.38}, {"member": "acetone", "note": "0.8 per nm²; no bond to the surface; the search also met a lower product of a reaction, at -1.71 eV in r²SCAN+rVV10; its class is unchecked against measurements", "r²SCAN+rVV10": -0.36, "rev-vdW-DF2": -0.33, "RPBE-D3": -0.27, "HSE06-D3": -0.38, "ωB97M-V": -0.45}, {"member": "butanal", "note": "0.8 per nm²; no bond to the surface; the search also met a lower product of a reaction, at -1.90 eV in r²SCAN+rVV10; its class is unchecked against measurements", "r²SCAN+rVV10": -0.35, "rev-vdW-DF2": -0.34, "RPBE-D3": -0.29, "HSE06-D3": -0.4, "ωB97M-V": -0.44}, {"member": "benzaldehyde", "note": "0.8 per nm²; no bond to the surface; the search also met a lower product of a reaction, at -1.74 eV in r²SCAN+rVV10; its class is unchecked against measurements", "r²SCAN+rVV10": -0.42, "rev-vdW-DF2": -0.39, "RPBE-D3": -0.34, "HSE06-D3": -0.48, "ωB97M-V": -0.52}], "agreement": {"margin": 0.05, "all methods": {"on_each_member's_sign": {"agree": 5, "disagree": 0}, "on_each_pair's_order": {"agree": 5, "disagree": 0, "too_close_to_tell": 5}}, "rev-vdW-DF2 against r²SCAN+rVV10": {"on_each_member's_sign": {"agree": 5, "disagree": 0}, "on_each_pair's_order": {"agree": 5, "disagree": 0, "too_close_to_tell": 5}, "mean_difference": 0.024, "mean_absolute_difference_as_percent_of_the_mean_size": 7.1, "mean_absolute_difference_in_changes_between_members_as_percent_of_their_mean_size": 12.8}, "RPBE-D3 against r²SCAN+rVV10": {"on_each_member's_sign": {"agree": 5, "disagree": 0}, "on_each_pair's_order": {"agree": 5, "disagree": 0, "too_close_to_tell": 5}, "mean_difference": 0.078, "mean_absolute_difference_as_percent_of_the_mean_size": 23.1, "mean_absolute_difference_in_changes_between_members_as_percent_of_their_mean_size": 20.5}, "HSE06-D3 against r²SCAN+rVV10": {"on_each_member's_sign": {"agree": 5, "disagree": 0}, "on_each_pair's_order": {"agree": 7, "disagree": 0, "too_close_to_tell": 3}, "mean_difference": -0.026, "mean_absolute_difference_as_percent_of_the_mean_size": 7.7, "mean_absolute_difference_in_changes_between_members_as_percent_of_their_mean_size": 43.6}, "ωB97M-V against r²SCAN+rVV10": {"on_each_member's_sign": {"agree": 5, "disagree": 0}, "on_each_pair's_order": {"agree": 7, "disagree": 0, "too_close_to_tell": 3}, "mean_difference": -0.08, "mean_absolute_difference_as_percent_of_the_mean_size": 23.7, "mean_absolute_difference_in_changes_between_members_as_percent_of_their_mean_size": 30.8}}}]}